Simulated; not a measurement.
{"formula": "La4C7", "space_group": "P2_1/c", "property": "Bader charges", "method": {"name": "r²SCAN, with Bader's analysis of the density", "program": "our DFT code", "known_error": "In our tests on over 100 crystals, our DFT code's and VASP's mean charges of an element differed by 0.01 e in the median, and by about 0.3 e at most, in perchlorates, where our DFT code's match a calculation with all the electrons."}, "notes": ["Sites are numbered by element in the order of the structure's list, and are given only where an element's atoms differ by 0.05 e or more.", "A Bader charge is not an oxidation state: in a salt it's usually smaller, and in an alloy it also counts how the atoms share the space.", "Our own script averages the atoms' charges, and gives any maximum of the density on a bond between two like atoms of a non-metal or metalloid to those atoms."], "values": {"mean_charges_e": {"La": 1.78, "C": -1.02}, "charges_of_unlike_sites_e": {"C1": -2.03, "C2": -0.7, "C3": -1.1, "C4": -0.73}, "mean_basin_volumes_Å3": {"La": 21.4, "C": 15.5}}, "structure": {"cell": {"a": 4.005, "b": 14.242, "c": 6.969, "beta": 102.68}, "sites": [["La", "4e", 0.0383, 0.1712, 0.1588], ["La", "4e", 0.3659, 0.0581, 0.7379], ["C", "2a", 0, 0, 0], ["C", "4e", 0.2564, 0.6065, 0.0459], ["C", "4e", 0.3854, 0.6922, 0.0531], ["C", "4e", 0.4745, 0.2232, 0.92]], "relaxed_in": "r²SCAN", "starting_structure": "a guess, made by putting other elements into another crystal's structure, and relaxing or resizing it with learned potentials"}, "ground_state": {"method": "r²SCAN", "program": "our DFT code", "energy_above_hull_meV_per_atom": 12, "magnetic_order": "none"}, "notes_on_the_results": {"notes": ["The remaining notes are on the crystal's structure and ground state.", "The crystal lies 12 meV per atom above another structure of this formula, one built by analogy with a form of Y₄C₇, in space group P2_1/c too but with its atoms arranged differently.", "At its size, the gap in r²SCAN is typically 20 to 40% too narrow, by our tests, and can be under half the real one."]}, "run_times": {"this_property": ["Our DFT code, r²SCAN single point with Bader charges (22 atoms, 108 k-points): 17 s on 16 vCPUs (Intel Xeon)."]}}